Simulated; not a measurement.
{"formula": "YWGe3", "space_group": "P6_3/mmc", "property": "Bader charges", "method": {"name": "r²SCAN, with Bader's analysis of the density", "program": "our DFT code", "known_error": "In our tests on over 100 crystals, our DFT code's and VASP's mean charges of an element differed by 0.01 e in the median, and by about 0.3 e at most, in perchlorates, where our DFT code's match a calculation with all the electrons."}, "notes": ["A Bader charge is not an oxidation state: in a salt it's usually smaller, and in an alloy it also counts how the atoms share the space.", "Our own script averages the atoms' charges, and gives any maximum of the density on a bond between two like atoms of a non-metal or metalloid to those atoms.", "Electrons between the atoms, as in an electride, count as an atom's unless the density has a maximum there.", "The values leave out spin–orbit coupling."], "structure": {"cell": {"a": 6.229, "c": 5.626}, "sites": [["Y", "2c", "1/3", "2/3", 0.25], ["W", "2a", 0, 0, 0], ["Ge", "6h", 0.7997, 0.5994, 0.25]], "relaxed_in": "r²SCAN", "starting_structure": "a guess, made by putting other elements into a known structure and scaling its cell"}, "values": {"mean_charges_e": {"Y": 1.75, "W": 0.34, "Ge": -0.7}, "mean_basin_volumes_Å3": {"Y": 15.8, "W": 17.3, "Ge": 20.5}}, "ground_state": {"method": "r²SCAN", "program": "our DFT code", "energy_above_hull_meV_per_atom": 181, "magnetic_order": "none"}, "run_times": {"this_property": ["Our DFT code, r²SCAN single point with Bader charges (10 atoms, 576 k-points): 36 s on 4 vCPUs (AMD EPYC)."]}}